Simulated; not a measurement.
{"material": "P2₁3 RuSi(100) on Fm-3m CaSe(100)", "family": "junctions of semiconductors and insulators", "design": {"substrate": "CaSe", "film": "RuSi", "fit": 1}, "method": "One abrupt interface between two stoichiometric slabs in vacuum, at 0 K, with the film strained to the substrate. Indices are on the axes of each space group's standard setting. Each crystal was relaxed beforehand in r²SCAN+rVV10 in VASP. The learned potential PET-MAD ranked its faces and endings, and with D3 chose the arrangement, and but for magnetic metals and some other magnets set the film's thinning and inner displacements and each slab's far face, which DFT holds as they are. r²SCAN+rVV10 in our DFT code (PAW, 480 eV, dipole correction) relaxed up to 6 Å on each side of the interface, and the same atoms of each slab alone, for up to three pairs of endings. The values are those of the pair with the highest work of separation less the cost of its two cuts, which is the potential's less what the bare slabs gain in DFT. Band edges are those of the unstrained bulk crystals in HSE06, plus any spin–orbit shift from r²SCAN in VASP, lined up by the atoms' potentials in each slab's middle, and followed to the interface along any field there.", "check_against_measurements": {"summary": "The valence offsets were compared with published measurements on 103 pairs, whatever face was measured, and the conduction offsets on 40, many of them derived from measured gaps. They were 0.91 and 0.93 eV off (root mean square). Half of the valence offsets were within 0.38 eV, but 19 missed by over 1 eV, and the worst by 3.9 eV. Sorted afterwards, those with a face that is said to be made neutral by a partly filled plane, or with a warning of a field, did no better than predicting no change, and those with a gap of over 6 eV were about 1.2 eV off. The work and the dipole are unchecked. About a fifth of the library was added after this comparison: most of its magnets, ordered alloys and semimetals, every crystal of over 24 atoms, and those with Pr, Nd or a noble gas.", "properties": {"valence offset": {"bar": "missed, with a mean error in a change of 0.92 eV, against a bar of 0.35 and 1.76 for predicting no change", "least_change_taken_as_resolved": "0.95 eV"}, "conduction offset": {"bar": "missed, with a mean error in a change of 0.70 eV, against a bar of 0.35 and 1.42 for predicting no change", "least_change_taken_as_resolved": "0.95 eV"}}}, "known_limit": "Our DFT code often warns that a k-mesh, which is shifted off Γ, lacks the crystal's symmetry. For 107 bulk crystals with that warning, the HSE06 gaps were within 0.1 eV of VASP's. Its effect on the slabs is untested.", "warnings": ["Nothing tests how far the two crystals would react in time, or whether this interface could be grown. Other faces, endings or oxygen contents can give very different values."], "caution": "Some of these results are doubtful; see the notes after them.", "substrate": {"formula": "CaSe", "space_group": "Fm-3m", "lattice_lengths_A": [5.92, 5.92, 5.92], "face": "(100)", "cells_in_the_ending": 1, "outer_planes_before_relaxing": "CaSe, CaSe at 3.0 Å", "on_the_relaxed_bare_face": "each element's outermost atom lies at a depth of 0.0 Å for Se and 0.1 Å for Ca", "hse06_gap_eV": 2.85, "r2scan_rvv10_gap_without_spin_orbit_coupling_eV": 2.46, "spin_orbit_coupling_included": true, "bare_ionisation_energy_eV": 5.03, "bare_electron_affinity_eV": 2.19}, "film": {"formula": "RuSi", "space_group": "P2_13", "lattice_lengths_A": [4.701, 4.701, 4.701], "face": "(100)", "cells_in_the_ending": 1, "outer_planes_before_relaxing": "RuSi, RuSi at 1.1 Å, RuSi at 2.4 Å", "on_the_relaxed_bare_face": "each element's outermost atom lies at a depth of 0.0 Å for Ru and 0.0 Å for Si", "note": "The lattice lengths are the unstrained crystal's, and the bare levels the strained film's.", "hse06_gap_eV": 0.7, "r2scan_rvv10_gap_without_spin_orbit_coupling_eV": 0.3, "spin_orbit_coupling_included": true, "bare_ionisation_energy_eV": 4.95, "bare_electron_affinity_eV": 4.26}, "fit": "4 cells of RuSi(100) on 5 of CaSe(100), with [001] along [01-3], in 87.6 Å² and 230 atoms; the film is strained by −0.4% and −0.4% in the plane and +0.7% along its normal", "values": {"valence_offset_eV": 1.07, "conduction_offset_eV": -1.08, "work_of_separation_J_per_m2": 1.07, "shortest_distance_across_A": 2.67, "interface_dipole_eV": 0.98, "alignment": "straddling (type I), with the lower conduction edge in RuSi and the higher valence edge in RuSi"}, "standard_errors": {}, "definitions": {"valence_offset_eV": "The film's valence edge less the substrate's.", "conduction_offset_eV": "The film's conduction edge less the substrate's.", "work_of_separation_J_per_m2": "The energy to part the interface into two relaxed slabs, with the film still strained.", "shortest_distance_across_A": "The shortest distance between an atom of the substrate and one of the film.", "interface_dipole_eV": "How far joining raises the film's levels against the substrate's, from where a common vacuum level puts them."}, "search": ["the learned potential PET-MAD, with D3's dispersion, relaxed 32 placings, and has a work of separation of 1.25 J/m² for this one", "CaSe ends, before relaxing and in one cell of its face, in CaSe, CaSe at 3.0 Å", "RuSi ends, before relaxing and in one cell of its face, in RuSi, RuSi at 1.1 Å, RuSi at 2.4 Å", "RuSi is chiral, and the search may have laid it in either hand"], "other_endings": [], "bonding": "shortest distance across 2.67 Å (Ru–Se, the film's atom first); contacts within 1.17 times their covalent radii and 0.7 Å of both atoms' shortest: Ru–Se 4.6 per nm² at 2.67–2.74 Å, Si–Ca 3.4 per nm² at 2.96–3.08 Å, Ru–Ca 6.8 per nm² at 3.04–3.71 Å", "structure": {"cell_A": [[4.186, 8.373, 0.0], [-8.373, 4.186, 0.0], [0.0, 0.0, 56.0]], "symbols": "Ca Se Ca Se Ca Se Ca Se Ca Se Ca Se Ca Se Ca Se Ca Se Ca Se Ca Se Ca Se Ca Se Ca Se Ca Se Ca Se Ca Se Ca Se Ca Se Ca Se Ca Se Ca Se Ca Se Ca Se Ca Se Ca Se Ca Se Ca Se Ca Se Ca Se Ca Se Ca Se Ca Se Ca Se Ca Se Ru Si Si Ru Ru Si Si Ru Ru Si Si Ru Ru Si Si Ru Ru Si Si Ru Ru Si Si Ru Ru Si Si Ru Ru Si Si Ru Ru Si Si Ru Ru Si Si Ru Ru Si Si Ru Ru Si Si Ru Ru Si Si Ru Ru Si Si Ru Ru Si Si Ru Ru Si Si Ru Ru Si Si Ru Ru Si Si Ru Ru Si Si Ru Ru Si Si Ru Ru Si Si Ru Ru Si Si Ru Ru Si Si Ru Ru Si Si Ru Ru Si Si Ru Ru Si Si Ru Ru Si Si Ru Ru Si Si Ru Ru Si Si Ru Ru Si Si Ru Ru Si Si Ru Ru Si Si Ru Ru Si Si Ru Ru Si Si Ru Ru Si Si Ru Ru Si Si Ru Ru Si Si Ru Ru Si Si Ru Ru Si Si Ru Ru Si Si Ru", "substrate_atoms": 70, "positions_from_the_learned_potential_A": [[-4.19, 4.19, 7.0], [-2.09, 6.28, 6.89], [-2.09, 6.28, 9.86], [-4.19, 4.19, 9.9], [-4.19, 4.19, 12.83], [-2.09, 6.28, 12.83], [-2.09, 6.28, 15.8], [-4.19, 4.19, 15.8], [-4.19, 4.19, 18.76], [-2.09, 6.28, 18.76], [-2.03, 6.31, 21.74], [-4.18, 4.23, 21.64], [-4.32, 4.18, 24.5], [-1.9, 6.36, 24.72], [-4.19, 8.37, 7.0], [-2.09, 10.46, 6.89], [-2.09, 10.47, 9.86], [-4.19, 8.37, 9.9], [-4.19, 8.37, 12.83], [-2.09, 10.47, 12.83], [-2.09, 10.47, 15.8], [-4.19, 8.37, 15.8], [-4.19, 8.37, 18.76], [-2.09, 10.47, 18.76], [-2.12, 10.46, 21.68], [-4.19, 8.31, 21.7], [-4.1, 8.19, 24.67], [-2.15, 10.48, 24.51], [-4.19, 12.56, 7.0], [-6.28, 6.28, 6.89], [-6.28, 6.28, 9.86], [4.18, 8.37, 9.9], [0.0, 0.0, 12.83], [-6.28, 6.28, 12.83], [-6.28, 6.28, 15.8], [0.0, 0.0, 15.8], [0.0, 0.0, 18.76], [-6.28, 6.28, 18.76], [-6.33, 6.26, 21.71], [4.14, 8.38, 21.72], [4.1, 8.3, 24.74], [-6.4, 6.18, 24.67], [0.0, 4.19, 7.0], [2.09, 6.28, 6.89], [2.09, 6.28, 9.86], [-0.0, 4.19, 9.9], [0.0, 4.19, 12.83], [2.09, 6.28, 12.83], [2.09, 6.28, 15.8], [0.0, 4.19, 15.8], [0.0, 4.19, 18.76], [2.09, 6.28, 18.76], [2.13, 6.25, 21.71], [0.01, 4.19, 21.75], [0.08, 4.26, 24.84], [2.25, 6.14, 24.69], [0.0, 8.37, 7.0], [-2.09, 2.09, 6.89], [-2.09, 2.09, 9.86], [-0.0, 8.37, 9.9], [0.0, 8.37, 12.83], [-2.09, 2.09, 12.83], [-2.09, 2.09, 15.8], [0.0, 8.37, 15.8], [0.0, 8.37, 18.76], [-2.09, 2.09, 18.76], [-2.1, 2.14, 21.72], [0.05, 8.39, 21.7], [0.0, 8.55, 24.66], [-2.19, 2.26, 24.73], [0.93, 9.03, 49.11], [3.41, 8.68, 49.08], [-2.29, 2.76, 48.38], [2.35, 6.62, 48.22], [-1.66, 0.86, 46.88], [-4.11, 11.47, 46.87], [1.52, 6.98, 46.0], [-7.42, 5.13, 45.86], [0.88, 8.81, 44.63], [3.29, 8.69, 44.47], [-2.32, 2.71, 43.66], [2.44, 6.66, 43.5], [-1.71, 0.88, 42.27], [-4.1, 11.46, 42.11], [1.5, 6.97, 41.29], [-7.44, 5.12, 41.13], [0.9, 8.8, 39.9], [3.29, 8.69, 39.74], [-2.32, 2.71, 38.93], [2.44, 6.66, 38.76], [-1.71, 0.88, 37.54], [-4.1, 11.46, 37.38], [1.5, 6.97, 36.56], [-7.44, 5.12, 36.4], [0.9, 8.8, 35.17], [3.29, 8.69, 35.01], [-2.32, 2.71, 34.19], [2.44, 6.66, 34.03], [-1.71, 0.88, 32.8], [-4.1, 11.46, 32.64], [1.49, 6.98, 31.83], [-7.42, 5.11, 31.68], [0.88, 8.82, 30.43], [3.29, 8.71, 30.31], [-2.32, 2.67, 29.42], [2.37, 6.68, 29.44], [2.53, 9.11, 28.09], [-4.06, 11.54, 27.9], [1.27, 7.11, 27.28], [-7.18, 5.47, 27.07], [-1.17, 4.85, 49.11], [1.31, 4.49, 49.08], [-0.19, 6.95, 48.38], [0.25, 2.43, 48.22], [0.43, 5.05, 46.88], [-6.2, 7.28, 46.87], [-0.57, 2.8, 46.0], [-5.33, 9.31, 45.86], [-1.21, 4.62, 44.63], [1.2, 4.5, 44.47], [-0.22, 6.9, 43.66], [0.35, 2.47, 43.5], [0.38, 5.07, 42.27], [-6.2, 7.28, 42.11], [-0.59, 2.78, 41.29], [-5.35, 9.31, 41.13], [-1.2, 4.61, 39.9], [1.2, 4.5, 39.74], [-0.22, 6.9, 38.93], [0.35, 2.47, 38.76], [0.38, 5.07, 37.54], [-6.2, 7.28, 37.38], [-0.59, 2.78, 36.56], [-5.35, 9.31, 36.4], [-1.2, 4.61, 35.17], [1.2, 4.5, 35.01], [-0.22, 6.9, 34.19], [0.35, 2.47, 34.03], [0.38, 5.07, 32.8], [-6.2, 7.28, 32.64], [-0.6, 2.78, 31.84], [-5.32, 9.31, 31.69], [-1.22, 4.61, 30.46], [1.19, 4.54, 30.34], [-0.29, 6.9, 29.42], [0.33, 2.49, 29.46], [0.37, 4.97, 28.12], [-6.2, 7.48, 27.89], [-0.66, 2.87, 27.36], [-5.32, 9.62, 27.06], [-3.26, 11.13, 49.11], [-0.78, 10.77, 49.08], [-6.47, 4.85, 48.38], [-1.84, 8.71, 48.22], [-5.85, 2.96, 46.88], [0.08, 9.37, 46.87], [-2.66, 9.07, 46.0], [-3.24, 3.03, 45.86], [-3.31, 10.9, 44.63], [-0.89, 10.78, 44.47], [-6.5, 4.81, 43.66], [-1.74, 8.75, 43.5], [-5.9, 2.98, 42.27], [0.08, 9.37, 42.11], [-2.69, 9.06, 41.29], [-3.26, 3.03, 41.13], [-3.29, 10.89, 39.9], [-0.89, 10.78, 39.74], [-6.5, 4.81, 38.93], [-1.74, 8.75, 38.76], [-5.9, 2.98, 37.54], [0.08, 9.37, 37.38], [-2.69, 9.06, 36.56], [-3.26, 3.03, 36.4], [-3.29, 10.89, 35.17], [-0.89, 10.78, 35.01], [-6.5, 4.81, 34.19], [-1.74, 8.75, 34.03], [-5.9, 2.98, 32.8], [0.08, 9.37, 32.64], [-2.69, 9.08, 31.83], [-3.25, 3.02, 31.67], [-3.3, 10.92, 30.43], [-0.9, 10.83, 30.26], [-6.49, 4.83, 29.4], [-1.78, 8.8, 29.36], [-1.68, 11.3, 28.05], [0.08, 9.36, 27.86], [-2.83, 9.23, 27.21], [-3.06, 3.09, 27.08], [-5.35, 6.94, 49.11], [-2.87, 6.58, 49.08], [-4.38, 9.04, 48.38], [-3.93, 4.53, 48.22], [-3.76, 7.14, 46.88], [-2.02, 5.19, 46.87], [-4.76, 4.89, 46.0], [-1.14, 7.22, 45.86], [-5.4, 6.72, 44.63], [-2.99, 6.6, 44.47], [-4.41, 8.99, 43.66], [-3.84, 4.56, 43.5], [-3.8, 7.16, 42.27], [-2.01, 5.18, 42.11], [-4.78, 4.88, 41.29], [-1.16, 7.21, 41.13], [-5.38, 6.71, 39.9], [-2.99, 6.59, 39.74], [-4.41, 8.99, 38.93], [-3.84, 4.56, 38.76], [-3.8, 7.16, 37.54], [-2.01, 5.18, 37.38], [-4.78, 4.88, 36.56], [-1.16, 7.21, 36.4], [-5.38, 6.71, 35.17], [-2.99, 6.59, 35.01], [-4.41, 8.99, 34.19], [-3.84, 4.56, 34.03], [-3.8, 7.16, 32.8], [-2.01, 5.18, 32.64], [-4.78, 4.88, 31.84], [-1.15, 7.22, 31.66], [-5.39, 6.71, 30.47], [-3.0, 6.64, 30.3], [-4.45, 9.04, 29.43], [-3.84, 4.59, 29.42], [-3.84, 7.15, 28.11], [-2.04, 5.17, 27.86], [-4.75, 5.0, 27.3], [-1.17, 7.31, 27.09]], "relaxed_positions_A": [[-4.19, 4.19, 7.0], [-2.09, 6.28, 6.89], [-2.09, 6.28, 9.86], [-4.19, 4.19, 9.9], [-4.19, 4.19, 12.83], [-2.09, 6.28, 12.83], [-2.09, 6.28, 15.8], [-4.19, 4.19, 15.8], [-4.19, 4.19, 18.76], [-2.09, 6.28, 18.76], [-2.05, 6.3, 21.72], [-4.18, 4.22, 21.63], [-4.33, 4.17, 24.46], [-1.93, 6.35, 24.73], [-4.19, 8.37, 7.0], [-2.09, 10.46, 6.89], [-2.09, 10.47, 9.86], [-4.19, 8.37, 9.9], [-4.19, 8.37, 12.83], [-2.09, 10.47, 12.83], [-2.09, 10.47, 15.8], [-4.19, 8.37, 15.8], [-4.19, 8.37, 18.76], [-2.09, 10.47, 18.76], [-2.13, 10.45, 21.66], [-4.2, 8.31, 21.69], [-4.1, 8.23, 24.64], [-2.15, 10.46, 24.49], [-4.19, 12.56, 7.0], [-6.28, 6.28, 6.89], [-6.28, 6.28, 9.86], [4.18, 8.37, 9.9], [0.0, 0.0, 12.83], [-6.28, 6.28, 12.83], [-6.28, 6.28, 15.8], [0.0, 0.0, 15.8], [0.0, 0.0, 18.76], [-6.28, 6.28, 18.76], [-6.33, 6.26, 21.7], [4.13, 8.38, 21.73], [4.12, 8.31, 24.74], [-6.39, 6.19, 24.66], [0.0, 4.19, 7.0], [2.09, 6.28, 6.89], [2.09, 6.28, 9.86], [-0.0, 4.19, 9.9], [0.0, 4.19, 12.83], [2.09, 6.28, 12.83], [2.09, 6.28, 15.8], [0.0, 4.19, 15.8], [0.0, 4.19, 18.76], [2.09, 6.28, 18.76], [2.12, 6.25, 21.71], [0.0, 4.19, 21.75], [0.05, 4.24, 24.79], [2.23, 6.14, 24.7], [0.0, 8.37, 7.0], [-2.09, 2.09, 6.89], [-2.09, 2.09, 9.86], [-0.0, 8.37, 9.9], [0.0, 8.37, 12.83], [-2.09, 2.09, 12.83], [-2.09, 2.09, 15.8], [0.0, 8.37, 15.8], [0.0, 8.37, 18.76], [-2.09, 2.09, 18.76], [-2.1, 2.13, 21.7], [0.04, 8.37, 21.69], [-0.02, 8.52, 24.61], [-2.21, 2.23, 24.71], [0.93, 9.05, 49.22], [3.41, 8.7, 49.19], [-2.28, 2.78, 48.49], [2.35, 6.64, 48.33], [-1.66, 0.88, 46.99], [-4.11, 11.49, 46.98], [1.52, 7.0, 46.11], [-7.42, 5.15, 45.97], [0.88, 8.83, 44.74], [3.29, 8.71, 44.58], [-2.31, 2.73, 43.77], [2.44, 6.68, 43.61], [-1.71, 0.9, 42.38], [-4.1, 11.48, 42.22], [1.5, 6.99, 41.41], [-7.44, 5.14, 41.24], [0.9, 8.82, 40.01], [3.29, 8.71, 39.85], [-2.31, 2.73, 39.04], [2.44, 6.68, 38.88], [-1.71, 0.9, 37.65], [-4.1, 11.48, 37.49], [1.5, 6.99, 36.67], [-7.44, 5.14, 36.51], [0.9, 8.82, 35.28], [3.29, 8.71, 35.12], [-2.31, 2.73, 34.3], [2.44, 6.68, 34.14], [-1.71, 0.9, 32.92], [-4.1, 11.48, 32.75], [1.49, 7.0, 31.93], [-7.42, 5.13, 31.8], [0.87, 8.85, 30.55], [3.29, 8.73, 30.42], [-2.27, 2.71, 29.53], [2.39, 6.7, 29.55], [2.53, 9.13, 28.21], [-4.06, 11.57, 28.03], [1.3, 7.09, 27.36], [-7.05, 5.47, 27.17], [-1.16, 4.87, 49.22], [1.32, 4.51, 49.19], [-0.19, 6.97, 48.49], [0.26, 2.45, 48.33], [0.43, 5.07, 46.99], [-6.2, 7.3, 46.98], [-0.57, 2.82, 46.11], [-5.33, 9.33, 45.97], [-1.21, 4.64, 44.74], [1.2, 4.52, 44.58], [-0.22, 6.92, 43.77], [0.35, 2.49, 43.61], [0.39, 5.09, 42.38], [-6.2, 7.3, 42.22], [-0.59, 2.81, 41.41], [-5.35, 9.33, 41.24], [-1.2, 4.64, 40.01], [1.2, 4.52, 39.85], [-0.22, 6.92, 39.04], [0.35, 2.49, 38.88], [0.39, 5.09, 37.65], [-6.2, 7.3, 37.49], [-0.59, 2.81, 36.67], [-5.35, 9.33, 36.51], [-1.2, 4.64, 35.28], [1.2, 4.52, 35.12], [-0.22, 6.92, 34.3], [0.35, 2.49, 34.14], [0.39, 5.09, 32.92], [-6.2, 7.3, 32.75], [-0.6, 2.8, 31.93], [-5.33, 9.32, 31.8], [-1.21, 4.64, 30.58], [1.19, 4.57, 30.42], [-0.24, 6.95, 29.53], [0.36, 2.51, 29.56], [0.32, 5.01, 28.22], [-6.26, 7.55, 28.0], [-0.6, 2.81, 27.42], [-5.29, 9.62, 27.17], [-3.26, 11.15, 49.22], [-0.78, 10.79, 49.19], [-6.47, 4.87, 48.49], [-1.84, 8.73, 48.33], [-5.85, 2.98, 46.99], [0.08, 9.39, 46.98], [-2.66, 9.1, 46.11], [-3.23, 3.05, 45.97], [-3.3, 10.92, 44.74], [-0.89, 10.8, 44.58], [-6.5, 4.83, 43.77], [-1.74, 8.77, 43.61], [-5.89, 3.0, 42.38], [0.08, 9.39, 42.22], [-2.68, 9.08, 41.41], [-3.25, 3.05, 41.24], [-3.29, 10.91, 40.01], [-0.89, 10.8, 39.85], [-6.5, 4.83, 39.04], [-1.74, 8.77, 38.88], [-5.89, 3.0, 37.65], [0.08, 9.39, 37.49], [-2.68, 9.08, 36.67], [-3.25, 3.05, 36.51], [-3.29, 10.91, 35.28], [-0.89, 10.8, 35.12], [-6.5, 4.83, 34.3], [-1.74, 8.77, 34.14], [-5.89, 3.0, 32.92], [0.08, 9.39, 32.75], [-2.69, 9.09, 31.92], [-3.25, 3.04, 31.79], [-3.3, 10.93, 30.56], [-0.9, 10.82, 30.39], [-6.45, 4.85, 29.53], [-1.8, 8.79, 29.47], [-1.7, 11.31, 28.2], [0.08, 9.38, 27.95], [-2.83, 9.16, 27.28], [-3.0, 3.08, 27.12], [-5.35, 6.96, 49.22], [-2.87, 6.6, 49.19], [-4.38, 9.06, 48.49], [-3.93, 4.55, 48.33], [-3.75, 7.16, 46.99], [-2.01, 5.21, 46.98], [-4.75, 4.91, 46.11], [-1.14, 7.24, 45.97], [-5.4, 6.74, 44.74], [-2.99, 6.62, 44.58], [-4.41, 9.01, 43.77], [-3.84, 4.58, 43.61], [-3.8, 7.18, 42.38], [-2.01, 5.2, 42.22], [-4.78, 4.9, 41.41], [-1.16, 7.23, 41.24], [-5.38, 6.73, 40.01], [-2.99, 6.61, 39.85], [-4.41, 9.01, 39.04], [-3.84, 4.58, 38.88], [-3.8, 7.18, 37.65], [-2.01, 5.2, 37.49], [-4.78, 4.9, 36.67], [-1.16, 7.23, 36.51], [-5.38, 6.73, 35.28], [-2.99, 6.61, 35.12], [-4.41, 9.01, 34.3], [-3.84, 4.58, 34.14], [-3.8, 7.18, 32.92], [-2.01, 5.2, 32.75], [-4.77, 4.89, 31.93], [-1.16, 7.24, 31.78], [-5.38, 6.74, 30.58], [-2.99, 6.66, 30.37], [-4.41, 9.05, 29.52], [-3.81, 4.59, 29.51], [-3.91, 7.11, 28.18], [-2.06, 5.19, 27.93], [-4.67, 4.81, 27.33], [-1.16, 7.33, 27.17]], "largest_force_eV_per_A": 0.055}, "notes_on_the_results": {"warnings": ["Alone, the slab of RuSi has states deep in its gap, as a face that isn't fully reconstructed does. Its bare levels, the dipole and the work may therefore be far from a real surface's, and so may the line-up where the crystals hardly bond.", "The joined cell has next to no gap in r²SCAN, so the offsets depend on how the states there are filled."]}, "run_times": ["structure search with the learned potential PET-MAD and D3 (230 atoms): 382 s on 16 vCPUs (AMD EPYC).", "r²SCAN+rVV10 potentials and edges of a bulk crystal in our DFT code, 2 runs (2 to 8 atoms): 6 to 9 s each on 16 vCPUs (AMD EPYC).", "HSE06 band edges of a bulk crystal in our DFT code, 2 runs (2 to 8 atoms): 5 to 9 s each on 16 vCPUs (AMD EPYC).", "r²SCAN+rVV10 relaxation of a slab in our DFT code, 3 runs (70 to 230 atoms): 51 to 1,939 s each on 16 vCPUs (Intel Xeon).", "r²SCAN+rVV10 single point of a slab in our DFT code, 3 runs (70 to 230 atoms): 48 to 459 s each on 16 vCPUs (AMD EPYC, Intel Xeon)."]}